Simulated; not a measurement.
{"property": "segregation of a dopant, solute or vacancy to a planar fault", "host": "IrAl", "host_structure": "B2", "fault": "antiphase boundary on (1 1 0), with a shift of 1/2[1 -1 1]", "guest": "Ti on a site of Ir", "series": ["Guests on sites of Ir at the antiphase boundary on (1 1 0), with a shift of 1/2[1 -1 1] in B2 IrAl"], "definition": "A segregation energy is that of the cell with the guest at a site, less that with it at the reference, 11.7 Å from the fault's middle. A negative one means that the fault binds the guest. As the clean fault relaxed, its two sides moved 0.7 Å sideways from the ideal structure's.", "method": "r²SCAN, with plane waves and PAW, in a fixed periodic cell of 132 sites, in which the faults lie 23 Å apart and the guest 8.5 Å from its images. The learned potential PET-MAD, which knows no charge, relaxed 15 starts, with the guest or its neighbours pushed off each site. r²SCAN relaxed every atom, from each ideal site, keeping each start's symmetry. The plane waves faded out smoothly about a cutoff of 570 eV, with Gaussian smearing of 0.2 eV, and energies are taken to zero width. It was relaxed on 3×3×1 k-points, and its energy is on 9×8×2. The DFT code's search for lower electronic states ran on each final structure, on the coarser mesh, and included magnetic ones. PBEsol and RPBE repeated the main sites as single points on r²SCAN's structures, at 330 and 330 eV. The structures were scaled by 0.999 for PBEsol and 1.013 for RPBE, which brings the pure host to that functional's own volume. There is no spin–orbit coupling, and no vibration or temperature. Neighbours are listed out to 3.16 Å, or to 1.22 times the nearest one's distance if that is more. The ideal sites, and any forms of the potential's, were relaxed both from a moment of 2 μB on the guest and from none.", "known_errors": "These segregation energies haven't been checked against measurements. Wider or longer cells, or denser k-meshes, moved the energies of ten substitutional solutes in nonmagnetic elemental metals by 0.005 eV (5%) on average, and at most by 0.02. Larger cells weren't tried in compounds. A search with three times the starts and no symmetry changed one of 13 cases drawn at random, none of them an interstitial, by over 0.01 eV. That was Ni in TiN, by 0.06, which can leave its site in several directions. A metal's expansion is an estimate, corrected by the finer mesh's stress and a guessed stiffness, and can differ by 0.05 Å from its relaxed structure's.", "doubts": ["Some of these results are doubtful; see the notes after them."], "segregation_energy_on_the_site_nearest_the_fault's_middle_eV": {"r2SCAN": -0.749, "PBEsol": -0.888, "RPBE": -0.791}, "agreement": "The methods agree on the sign. They span 0.139, or 17% of their mean size.", "sites": [{"height_ang": 1.15, "segregation_energy_eV": {"r2SCAN": -0.749, "PBEsol": -0.888, "RPBE": -0.791}, "r2SCAN": {"without_the_guest": {"neighbours_ang": "2 Al at 2.535, 1 Al at 2.554, 2 Al at 2.563, 2 Al at 2.625, 1 Ir at 2.917, 4 Ir at 2.994, 1 Ir at 3.076", "bader_charge_e": -2.39}, "neighbours_ang": "1 Al at 2.636, 2 Ir at 2.640, 2 Al at 2.647, 2 Al at 2.763, 2 Al at 2.771, 2 Ir at 2.885, 1 Ir at 3.029, 1 Ir at 3.193", "move_off_the_site_ang": 0.32, "bader_charge_e": 1.0, "segregation_on_the_coarser_mesh_eV": -0.889}}, {"height_ang": 3.26, "segregation_energy_eV": {"r2SCAN": 0.056, "PBEsol": -0.088, "RPBE": -0.073}, "r2SCAN": {"without_the_guest": {"neighbours_ang": "2 Al at 2.547, 2 Al at 2.590, 2 Al at 2.597, 2 Al at 2.670, 1 Ir at 2.917, 1 Ir at 2.967, 3 Ir at 2.994, 1 Ir at 3.076", "bader_charge_e": -2.28}, "neighbours_ang": "1 Ir at 2.535, 2 Al at 2.639, 2 Al at 2.673, 2 Al at 2.718, 2 Al at 2.725, 2 Ir at 2.965, 1 Ir at 2.988, 1 Ir at 3.052, 1 Ir at 3.118", "move_off_the_site_ang": 0.21, "bader_charge_e": 1.18, "moment_muB": 0.59, "segregation_on_the_coarser_mesh_eV": -0.06}}, {"height_ang": 5.36, "segregation_energy_eV": {"r2SCAN": 0.235}, "r2SCAN": {"without_the_guest": {"neighbours_ang": "2 Al at 2.567, 4 Al at 2.593, 2 Al at 2.641, 1 Ir at 2.967, 1 Ir at 2.980, 4 Ir at 2.994", "bader_charge_e": -2.27}, "neighbours_ang": "2 Al at 2.630, 1 Al at 2.650, 1 Al at 2.656, 1 Al at 2.661, 2 Al at 2.671, 1 Al at 2.683, 1 Ir at 2.848, 2 Ir at 2.957, 1 Ir at 2.979, 1 Ir at 3.014, 1 Ir at 3.029", "move_off_the_site_ang": 0.07, "bader_charge_e": 1.04, "moment_muB": 1.08, "segregation_on_the_coarser_mesh_eV": 0.166}}, {"height_ang": 9.58, "segregation_energy_eV": {"r2SCAN": 0.038}, "r2SCAN": {"without_the_guest": {"neighbours_ang": "4 Al at 2.590, 2 Al at 2.593, 2 Al at 2.604, 2 Ir at 2.986, 4 Ir at 2.993", "bader_charge_e": -2.31}, "neighbours_ang": "6 Al at 2.624, 2 Al at 2.635, 2 Ir at 2.978, 1 Ir at 2.991, 2 Ir at 2.998, 1 Ir at 3.003", "move_off_the_site_ang": 0.0, "bader_charge_e": 0.86, "moment_muB": 1.44, "segregation_on_the_coarser_mesh_eV": 0.035}}, {"height_ang": 11.69, "role": "the reference", "stands_at_eV": 0.0, "r2SCAN": {"without_the_guest": {"neighbours_ang": "8 Al at 2.594, 2 Ir at 2.987, 4 Ir at 2.993", "bader_charge_e": -2.31}, "neighbours_ang": "4 Al at 2.622, 4 Al at 2.627, 2 Ir at 2.980, 4 Ir at 3.000", "move_off_the_site_ang": 0.0, "bader_charge_e": 0.85, "moment_muB": 1.47}}], "relaxation_volume_at_the_reference_from_the_cell's_pressure_r2SCAN_ang3": 3.6, "clean_fault_r2SCAN": {"energy_mJ_per_m2": 576, "expansion_along_the_normal_ang": 0.19, "volume_for_each_site_ang3": 13.52}, "perfect_crystal_r2SCAN": {"space_group": "Pm-3m (221)", "unstrained_cell_to_which_the_indices_refer": {"a_ang": 2.994, "b_ang": 2.994, "c_ang": 2.994, "alpha": 90.0, "beta": 90.0, "gamma": 90.0}, "bulk_modulus_at_fixed_shape_and_sites_GPa": 250}, "structures_r2SCAN": {"about": "The atoms are those nearest the guest, in Å from it, with z along the fault's normal.", "cell_ang": [[0.0, 8.467, 0.0], [-8.981, 0.0, 0.0], [-1.497, 0.723, 23.471]], "at_a_height_of_1.15_ang": ["Ti 0.000 0.000 0.000", "Al -0.003 1.471 -2.187", "Ir -1.468 -0.750 -2.062", "Ir 1.466 -0.753 -2.062", "Al -1.619 -2.086 0.179", "Al 1.621 -2.086 0.178", "Al -1.481 2.327 0.140", "Al 1.484 2.327 0.142", "Al -1.498 0.108 2.327", "Al 1.499 0.108 2.328", "Ir -2.866 0.199 0.250", "Ir 2.868 0.197 0.252", "Ir 0.001 -1.967 2.303", "Ir 0.001 2.185 2.328", "Al -0.002 -2.864 -2.042", "Al 2.978 1.359 -2.042", "Al -2.982 1.362 -2.043", "Ir 0.003 -4.029 0.243", "Al -0.002 -0.687 -4.188", "Ir 3.008 -2.020 2.368", "Ir -3.007 -2.020 2.368", "Ir 1.508 3.474 -2.171", "Ir -1.516 3.477 -2.170", "Ir -2.996 2.207 2.353", "Ir 2.998 2.206 2.353", "Ir 0.000 0.081 4.464", "Al 3.019 -2.886 -2.068", "Al -3.023 -2.885 -2.069", "Ir 1.508 1.416 -4.271", "Ir -1.513 1.414 -4.272"], "at_the_reference": ["Ti 0.000 0.000 0.000", "Al -1.512 2.142 0.000", "Al -1.512 -2.142 0.000", "Al 1.512 2.142 0.000", "Al 1.512 -2.142 0.000", "Al -1.512 0.002 -2.148", "Al 1.512 -0.002 2.148", "Al -1.513 -0.002 2.149", "Al 1.513 0.002 -2.149", "Ir 2.980 0.000 0.000", "Ir -2.980 0.000 0.000", "Ir 0.000 -2.119 -2.122", "Ir 0.000 2.119 2.122", "Ir 0.000 2.120 -2.124", "Ir 0.000 -2.120 2.124", "Ir 0.000 -4.234 0.000", "Ir 0.001 0.003 -4.242", "Ir -0.001 -0.003 4.242", "Ir -3.001 2.126 2.125", "Ir -3.001 -2.127 2.125", "Ir 3.001 2.127 -2.125", "Ir 3.001 -2.126 -2.125", "Ir 3.002 2.126 2.125", "Ir -3.001 2.128 -2.125", "Ir 3.001 -2.128 2.125", "Ir -3.002 -2.126 -2.125"]}, "notes_on_the_results": {"doubts": ["The two farthest sites differ by 0.038 eV, or 5% of the largest energy near the fault, so the reference is that uncertain.", "The guest's moment differs by over 1 μB between sites, so their energies are of unlike magnetic states."]}, "run_times": ["r²SCAN relaxation of the perfect crystal, in the DFT code (2 atoms): 17 s on 8 vCPUs (AMD EPYC).", "a search of a boundary's structures on the learned potential PET-MAD (22 atoms): 32 s on 16 vCPUs (AMD EPYC).", "r²SCAN relaxation of a fault, with single points of it and of the perfect crystal, in the DFT code (22 atoms): 722 s on 16 vCPUs (AMD EPYC).", "a search of a guest's sites and forms on the learned potential PET-MAD (132 atoms): 52 s on 16 vCPUs (AMD EPYC).", "r²SCAN runs of the wide cell without a guest, in the DFT code, 2 runs (132 atoms): 329 to 1,190 s each on 16 vCPUs (Intel Xeon, Intel Xeon 6975P-C).", "r²SCAN relaxation and single point of a guest at one site, in the DFT code, 7 runs (132 atoms): 1,055 to 4,317 s each on 32 vCPUs (AMD EPYC, AMD EPYC 9755, Intel Xeon, Intel Xeon 6975P-C).", "r²SCAN relaxation and single point of a guest at one site, in the DFT code, 3 runs (132 atoms): 110 to 207 s each on one H100.", "PBEsol search for the perfect crystal's volume, in the DFT code (2 atoms): 5 s on 8 vCPUs (AMD EPYC).", "PBEsol single points on r²SCAN's structures, in the DFT code, 2 runs (132 atoms): 354 to 414 s each on 16 vCPUs (AMD EPYC).", "PBEsol single points on r²SCAN's structures, in the DFT code (132 atoms): 82 s on one H100.", "RPBE search for the perfect crystal's volume, in the DFT code (2 atoms): 6 s on 8 vCPUs (AMD EPYC).", "RPBE single points on r²SCAN's structures, in the DFT code, 2 runs (132 atoms): 483 to 833 s each on 16 vCPUs (AMD EPYC, Intel Xeon).", "RPBE single points on r²SCAN's structures, in the DFT code (132 atoms): 35 s on one H100."]}